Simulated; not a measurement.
{"material": "I-42d CuInS₂(110) on P-4m2 CdZnTe₂(100) [zincblende (110)]", "family": "junctions of semiconductors and insulators", "design": {"substrate": "CdZnTe2", "film": "CuInS2", "fit": 1}, "method": "One abrupt interface between two stoichiometric slabs in vacuum, at 0 K, with the film strained to the substrate. Indices are on the axes of each space group's standard setting. Each crystal was relaxed beforehand in r²SCAN+rVV10 in VASP. The learned potential PET-MAD ranked its faces and endings, and with D3 chose the arrangement, and but for magnetic metals and some other magnets set the film's thinning and inner displacements and each slab's far face, which DFT holds as they are. r²SCAN+rVV10 in our DFT code (PAW, 480 eV, dipole correction) relaxed up to 6 Å on each side of the interface, and the same atoms of each slab alone, for up to three pairs of endings. The values are those of the pair with the highest work of separation less the cost of its two cuts, which is the potential's less what the bare slabs gain in DFT. A further search with PET-MAD and D3 then tried the film's other turns and mirror images, with the endings that had ranked first. The best placing of each was relaxed in the same way. They're ranked against single points of the first search's leading pair on that build, whose relaxed bare substrate they use where they share it. Another orientation is ranked by its joined cell's energy, as far as that holds with and without the change in the bare film's. A lead of under 0.05 J/m² counts as a tie, or under 0.2 where a cell has rearranged. Band edges are those of the unstrained bulk crystals in HSE06, plus any spin–orbit shift, lined up by the atoms' potentials in each slab's middle, and followed to the interface along any field there. The spin–orbit shifts of CdZnTe₂ and CuInS₂ are from r²SCAN in VASP.", "check_against_measurements": {"summary": "The valence offsets were compared with published measurements on 103 pairs, whatever face was measured, and the conduction offsets on 40, many of them derived from measured gaps. They were 0.91 and 0.93 eV off (root mean square). Half of the valence offsets were within 0.38 eV, but 19 missed by over 1 eV, and the worst by 3.9 eV. Sorted afterwards, those with a face that is said to be made neutral by a partly filled plane, or with a warning of a field, did no better than predicting no change, and those with a gap of over 6 eV were about 1.2 eV off. The work and the dipole are unchecked. About a fifth of the library was added after this comparison: most of its magnets, ordered alloys and semimetals, every crystal of over 24 atoms, and those with Pr, Nd or a noble gas.", "properties": {"valence offset": {"bar": "missed, with a mean error in a change of 0.92 eV, against a bar of 0.35 and 1.76 for predicting no change", "least_change_taken_as_resolved": "0.95 eV"}, "conduction offset": {"bar": "missed, with a mean error in a change of 0.70 eV, against a bar of 0.35 and 1.42 for predicting no change", "least_change_taken_as_resolved": "0.95 eV"}}}, "known_limit": "Our DFT code often warns that a k-mesh, which is shifted off Γ, lacks the crystal's symmetry. For 107 bulk crystals with that warning, the HSE06 gaps were within 0.1 eV of VASP's. Its effect on the slabs is untested.", "warnings": ["Under this face, CdZnTe₂'s ordered cell has planes with unlike shares of Cd and Zn, where a random alloy's are alike. So its bare levels and the values belong to this ordering and ending, and needn't be the alloy's.", "CdZnTe₂ is a small ordered cell, which stands for a crystal whose mixed atoms are usually disordered. Its gap and band edges may differ from a random one's by a few tenths of an eV.", "Nothing tests how far the two crystals would react in time, or whether this interface could be grown. Other faces, endings or oxygen contents can give very different values."], "caution": "Some of these results are doubtful; see the notes after them.", "substrate": {"formula": "CdZnTe2", "space_group": "P-4m2", "lattice_lengths_A": [4.431, 4.431, 6.381], "face": "(100)", "cells_in_the_ending": 1, "outer_planes_before_relaxing": "CdTe, ZnTe at 2.2 Å", "on_the_relaxed_bare_face": "each element's outermost atom lies at a depth of 0.0 Å for Te, 0.7 Å for Cd and 2.3 Å for Zn", "hse06_gap_eV": 1.53, "r2scan_rvv10_gap_without_spin_orbit_coupling_eV": 1.37, "spin_orbit_coupling_included": true, "bare_ionisation_energy_eV": 5.32, "bare_electron_affinity_eV": 3.79}, "film": {"formula": "CuInS2", "space_group": "I-42d", "lattice_lengths_A": [5.497, 5.497, 11.102], "face": "(110)", "cells_in_the_ending": 1, "outer_planes_before_relaxing": "CuInS₂, CuInS₂ at 2.1 Å", "on_the_relaxed_bare_face": "each element's outermost atom lies at a depth of 0.0 Å for S, 0.7 Å for In and 0.8 Å for Cu", "note": "The lattice lengths are the unstrained crystal's, and the bare levels the strained film's.", "hse06_gap_eV": 1.19, "r2scan_rvv10_gap_without_spin_orbit_coupling_eV": 0.37, "spin_orbit_coupling_included": true, "bare_ionisation_energy_eV": 5.8, "bare_electron_affinity_eV": 4.61}, "fit": "2 cells of CuInS₂(110) on 3 of CdZnTe₂(100), in 84.8 Å² and 156 atoms; the film is strained by +0.3% and −2.0% in the plane and +1.1% along its normal", "values": {"valence_offset_eV": -0.05, "conduction_offset_eV": -0.39, "work_of_separation_J_per_m2": 0.45, "shortest_distance_across_A": 2.58, "interface_dipole_eV": 0.43, "alignment": "between types I and II, as the two valence edges are nearly level"}, "standard_errors": {}, "definitions": {"valence_offset_eV": "The film's valence edge less the substrate's.", "conduction_offset_eV": "The film's conduction edge less the substrate's.", "work_of_separation_J_per_m2": "The energy to part the interface into two relaxed slabs, with the film still strained.", "shortest_distance_across_A": "The shortest distance between an atom of the substrate and one of the film.", "interface_dipole_eV": "How far joining raises the film's levels against the substrate's, from where a common vacuum level puts them."}, "search": ["the learned potential PET-MAD, with D3's dispersion, relaxed 32 placings of 2 pairs of endings in its first search and 32 more in its further one, and has a work of separation of 0.46 J/m² for the reported placing", "CdZnTe₂ ends, before relaxing and in one cell of its face, in CdTe, ZnTe at 2.2 Å", "CuInS₂ ends, before relaxing and in one cell of its face, in CuInS₂, CuInS₂ at 2.1 Å", "CdZnTe₂'s indices are on its ordered cell's axes, and its (100) is the (110) face of its parent zincblende"], "other_endings": ["in the same functional, on the earlier build, with the film mirrored or reversed, which ranks 0.06 J/m² behind: valence offset −0.16 eV, conduction offset −0.50 eV, dipole +0.33 eV and work of separation 0.37 J/m², with S–Cd nearest across (its joined cell's furthest atom, of Te, moved 0.74 Å)", "in the same functional, on the earlier build, with CdZnTe₂ ending in ZnTe, CdTe at 2.2 Å and the film mirrored or reversed, which ranks 0.09 J/m² behind the reported endings in that orientation: valence offset −0.15 eV, conduction offset −0.49 eV, dipole +0.24 eV and work of separation 0.28 J/m², with a bare ionisation energy of 5.42 eV for CdZnTe₂ and S–Zn nearest across (its joined cell's furthest atom, of Zn, moved 1.42 Å; less sure, for a rearranged joined cell)"], "bonding": "shortest distance across 2.58 Å (S–Cd, the film's atom first); contacts within 1.17 times their covalent radii and 0.7 Å of both atoms' shortest: S–Cd 2.4 per nm² at 2.58–2.67 Å, Cu–Cd 1.2 per nm² at 2.87 Å, In–Te 2.4 per nm² at 2.89 Å", "structure": {"cell_A": [[4.431, 6.381, 0.0], [-8.861, 6.381, 0.0], [0.0, 0.0, 57.6]], "symbols": "Zn Te Cd Te Zn Te Cd Te Zn Te Cd Te Zn Te Cd Te Zn Te Cd Te Zn Te Cd Te Zn Te Cd Te Zn Te Cd Te Zn Te Cd Te Zn Te Cd Te Zn Te Cd Te Zn Te Cd Te Zn Te Cd Te Zn Te Cd Te Zn Te Cd Te S Cu In S S Cu In S S Cu In S S Cu In S S Cu In S S Cu In S S Cu In S S Cu In S S Cu In S S Cu In S S Cu In S S Cu In S S Cu In S S Cu In S S Cu In S S Cu In S S Cu In S S Cu In S S Cu In S S Cu In S S Cu In S S Cu In S S Cu In S S Cu In S", "substrate_atoms": 60, "positions_from_the_learned_potential_A": [[-2.22, 9.16, 7.32], [-4.43, 8.03, 6.53], [-4.43, 6.47, 8.87], [-2.22, 11.1, 9.04], [-2.22, 9.57, 11.2], [-4.43, 8.11, 11.2], [-4.43, 6.38, 13.41], [-2.22, 11.03, 13.41], [-2.22, 9.57, 15.63], [-4.43, 8.11, 15.63], [-4.43, 6.38, 17.84], [-2.22, 11.03, 17.84], [-2.22, 9.57, 20.06], [-4.43, 8.11, 20.06], [-4.44, 6.45, 22.31], [-2.2, 11.05, 22.28], [-2.18, 9.54, 24.46], [-4.47, 8.21, 24.56], [-4.25, 5.95, 26.14], [-2.18, 10.98, 26.75], [-6.65, 9.16, 7.32], [-0.0, 1.64, 6.53], [0.0, 0.09, 8.87], [2.21, 4.72, 9.04], [2.22, 3.19, 11.2], [0.0, 1.73, 11.2], [0.0, 0.0, 13.41], [2.22, 4.65, 13.41], [2.22, 3.19, 15.63], [0.0, 1.73, 15.63], [0.0, 0.0, 17.84], [2.22, 4.65, 17.84], [2.22, 3.19, 20.06], [0.0, 1.73, 20.06], [-8.85, 6.38, 22.28], [2.21, 4.66, 22.28], [2.09, 3.24, 24.51], [0.04, 1.6, 24.6], [-8.84, 6.41, 27.02], [1.97, 4.98, 26.55], [-2.22, 2.78, 7.32], [-0.0, 8.03, 6.53], [0.0, 6.47, 8.87], [-2.22, 4.72, 9.04], [-2.22, 3.19, 11.2], [-0.0, 8.11, 11.2], [0.0, 6.38, 13.41], [-2.22, 4.65, 13.41], [-2.22, 3.19, 15.63], [-0.0, 8.11, 15.63], [0.0, 6.38, 17.84], [-2.22, 4.65, 17.84], [-2.22, 3.19, 20.06], [-0.0, 8.11, 20.06], [0.01, 6.4, 22.29], [-2.22, 4.71, 22.17], [-2.07, 3.19, 24.28], [0.05, 8.18, 24.46], [-0.38, 6.65, 26.75], [-2.03, 4.44, 26.49], [-4.2, 7.64, 50.93], [-1.77, 3.39, 50.25], [0.4, 6.43, 50.35], [0.11, 4.2, 51.07], [-5.53, 10.73, 48.97], [1.06, 3.73, 49.06], [-3.12, 6.84, 48.87], [-7.51, 7.78, 48.75], [0.2, 4.5, 47.05], [-6.51, 6.79, 46.93], [-2.11, 3.61, 46.93], [-4.33, 7.52, 46.81], [-7.67, 7.52, 45.08], [3.45, 6.8, 44.96], [1.23, 3.62, 44.96], [-5.32, 10.89, 44.85], [-4.22, 7.7, 43.11], [-2.09, 3.61, 43.0], [-6.52, 6.81, 43.0], [0.08, 4.33, 42.88], [-5.46, 10.71, 41.15], [1.23, 3.61, 41.03], [3.45, 6.81, 41.03], [-7.54, 7.7, 40.92], [0.21, 4.51, 39.18], [-6.52, 6.8, 39.07], [-2.09, 3.62, 39.08], [-4.35, 7.52, 38.95], [-7.67, 7.52, 37.22], [3.45, 6.8, 37.1], [1.23, 3.62, 37.1], [-5.32, 10.89, 36.99], [-4.22, 7.7, 35.25], [-2.09, 3.61, 35.14], [-6.52, 6.81, 35.15], [0.08, 4.33, 35.02], [-5.57, 10.75, 33.43], [1.14, 3.62, 33.08], [3.42, 6.83, 33.17], [-7.56, 7.7, 33.04], [0.25, 4.5, 31.15], [-6.74, 6.81, 31.05], [-2.05, 3.61, 31.24], [-4.47, 7.56, 31.22], [-7.52, 7.62, 29.02], [3.95, 6.72, 29.9], [1.5, 3.7, 29.08], [-5.04, 10.89, 29.44], [2.44, 7.64, 50.93], [-3.98, 9.77, 50.25], [-6.24, 6.43, 50.35], [-2.1, 10.58, 51.07], [-3.32, 4.35, 48.97], [-1.16, 10.12, 49.06], [3.52, 6.84, 48.87], [-0.87, 7.78, 48.75], [-2.02, 10.88, 47.05], [0.14, 6.79, 46.93], [-4.33, 9.99, 46.93], [2.31, 7.52, 46.81], [-1.03, 7.52, 45.08], [-3.2, 6.8, 44.96], [-0.98, 10.0, 44.96], [-3.11, 4.51, 44.85], [2.43, 7.7, 43.11], [-4.31, 9.99, 43.0], [0.12, 6.81, 43.0], [-2.14, 10.71, 42.88], [-3.24, 4.33, 41.15], [-0.98, 9.99, 41.03], [-3.2, 6.81, 41.03], [-0.89, 7.7, 40.92], [-2.0, 10.89, 39.18], [0.12, 6.8, 39.07], [-4.31, 10.0, 39.08], [2.3, 7.52, 38.95], [-1.03, 7.52, 37.22], [-3.2, 6.8, 37.1], [-0.98, 10.0, 37.1], [-3.11, 4.51, 36.99], [2.43, 7.7, 35.25], [-4.31, 9.99, 35.14], [0.12, 6.81, 35.15], [-2.14, 10.71, 35.02], [-3.22, 4.29, 33.33], [-0.96, 9.94, 33.2], [-3.21, 6.75, 33.19], [-0.9, 7.66, 33.03], [-1.97, 10.92, 31.39], [-0.01, 6.78, 31.06], [-4.23, 9.98, 31.52], [2.24, 7.52, 31.1], [-0.94, 7.57, 29.11], [-2.85, 6.82, 29.88], [-1.09, 10.03, 29.22], [-3.29, 4.67, 29.46]], "relaxed_positions_A": [[-2.22, 9.16, 7.32], [-4.43, 8.03, 6.53], [-4.43, 6.47, 8.87], [-2.22, 11.1, 9.04], [-2.22, 9.57, 11.2], [-4.43, 8.11, 11.2], [-4.43, 6.38, 13.41], [-2.22, 11.03, 13.41], [-2.22, 9.57, 15.63], [-4.43, 8.11, 15.63], [-4.43, 6.38, 17.84], [-2.22, 11.03, 17.84], [-2.22, 9.57, 20.06], [-4.43, 8.11, 20.06], [-4.46, 6.47, 22.34], [-2.21, 11.05, 22.27], [-2.17, 9.56, 24.46], [-4.47, 8.21, 24.59], [-4.26, 5.94, 26.18], [-2.2, 10.98, 26.75], [-6.65, 9.16, 7.32], [-0.0, 1.64, 6.53], [0.0, 0.09, 8.87], [2.21, 4.72, 9.04], [2.22, 3.19, 11.2], [0.0, 1.73, 11.2], [0.0, 0.0, 13.41], [2.22, 4.65, 13.41], [2.22, 3.19, 15.63], [0.0, 1.73, 15.63], [0.0, 0.0, 17.84], [2.22, 4.65, 17.84], [2.22, 3.19, 20.06], [0.0, 1.73, 20.06], [-8.86, 6.38, 22.29], [2.21, 4.65, 22.27], [2.08, 3.25, 24.52], [0.04, 1.6, 24.6], [-8.85, 6.41, 27.06], [1.97, 5.0, 26.54], [-2.22, 2.78, 7.32], [-0.0, 8.03, 6.53], [0.0, 6.47, 8.87], [-2.22, 4.72, 9.04], [-2.22, 3.19, 11.2], [0.0, 8.11, 11.2], [0.0, 6.38, 13.41], [-2.22, 4.65, 13.41], [-2.22, 3.19, 15.63], [0.0, 8.11, 15.63], [0.0, 6.38, 17.84], [-2.22, 4.65, 17.84], [-2.22, 3.19, 20.06], [0.0, 8.11, 20.06], [0.01, 6.4, 22.3], [-2.23, 4.72, 22.16], [-2.06, 3.21, 24.26], [0.05, 8.19, 24.46], [-0.38, 6.67, 26.77], [-2.02, 4.45, 26.48], [-4.21, 7.65, 50.94], [-1.77, 3.4, 50.26], [0.4, 6.43, 50.36], [0.11, 4.2, 51.08], [-5.54, 10.74, 48.97], [1.05, 3.74, 49.07], [-3.13, 6.84, 48.88], [-7.52, 7.79, 48.75], [0.19, 4.5, 47.06], [-6.51, 6.8, 46.93], [-2.12, 3.62, 46.94], [-4.34, 7.52, 46.81], [-7.68, 7.53, 45.09], [3.44, 6.81, 44.97], [1.23, 3.62, 44.97], [-5.33, 10.9, 44.86], [-4.22, 7.71, 43.12], [-2.1, 3.62, 43.01], [-6.53, 6.81, 43.01], [0.08, 4.34, 42.89], [-5.46, 10.72, 41.16], [1.23, 3.62, 41.04], [3.44, 6.81, 41.04], [-7.54, 7.71, 40.93], [0.21, 4.52, 39.19], [-6.53, 6.81, 39.08], [-2.1, 3.62, 39.08], [-4.36, 7.53, 38.96], [-7.68, 7.53, 37.23], [3.44, 6.81, 37.11], [1.23, 3.62, 37.11], [-5.33, 10.9, 37.0], [-4.22, 7.71, 35.26], [-2.1, 3.62, 35.15], [-6.53, 6.81, 35.16], [0.08, 4.34, 35.03], [-5.57, 10.75, 33.43], [1.14, 3.63, 33.09], [3.42, 6.83, 33.18], [-7.57, 7.71, 33.04], [0.25, 4.51, 31.15], [-6.72, 6.82, 31.05], [-2.06, 3.61, 31.23], [-4.47, 7.55, 31.22], [-7.5, 7.61, 29.02], [3.97, 6.71, 29.88], [1.5, 3.7, 29.08], [-5.04, 10.88, 29.43], [2.44, 7.65, 50.94], [-3.99, 9.78, 50.26], [-6.25, 6.43, 50.36], [-2.11, 10.58, 51.08], [-3.32, 4.36, 48.97], [-1.16, 10.12, 49.07], [3.52, 6.84, 48.88], [-0.87, 7.79, 48.75], [-2.02, 10.88, 47.06], [0.14, 6.8, 46.93], [-4.33, 10.0, 46.94], [2.31, 7.52, 46.81], [-1.03, 7.53, 45.09], [-3.2, 6.81, 44.97], [-0.99, 10.0, 44.97], [-3.11, 4.52, 44.86], [2.42, 7.71, 43.12], [-4.31, 10.0, 43.01], [0.12, 6.81, 43.01], [-2.14, 10.72, 42.89], [-3.25, 4.34, 41.16], [-0.99, 10.0, 41.04], [-3.2, 6.81, 41.04], [-0.9, 7.71, 40.93], [-2.01, 10.9, 39.19], [0.12, 6.81, 39.08], [-4.31, 10.0, 39.08], [2.29, 7.53, 38.96], [-1.03, 7.53, 37.23], [-3.2, 6.81, 37.11], [-0.99, 10.0, 37.11], [-3.11, 4.52, 37.0], [2.42, 7.71, 35.26], [-4.31, 10.0, 35.15], [0.12, 6.81, 35.16], [-2.14, 10.72, 35.03], [-3.22, 4.28, 33.33], [-0.95, 9.96, 33.21], [-3.2, 6.74, 33.21], [-0.9, 7.67, 33.03], [-1.98, 10.92, 31.39], [0.02, 6.8, 31.08], [-4.24, 9.97, 31.53], [2.26, 7.52, 31.09], [-0.95, 7.56, 29.12], [-2.86, 6.82, 29.87], [-1.1, 10.02, 29.24], [-3.3, 4.66, 29.43]], "largest_force_eV_per_A": 0.033}, "notes_on_the_results": {"warnings": ["The comparison with measurements was made on an earlier build than this pair's runs, and wasn't repeated on theirs."]}, "run_times": ["structure search with the learned potential PET-MAD and D3 (156 atoms): 337 s on 16 vCPUs (AMD EPYC).", "r²SCAN+rVV10 potentials and edges of a bulk crystal in our DFT code, 2 runs (4 to 8 atoms): 5 s each on 16 vCPUs (AMD EPYC).", "HSE06 band edges of a bulk crystal in our DFT code, 2 runs (4 to 8 atoms): 8 to 9 s each on 16 vCPUs (AMD EPYC).", "r²SCAN+rVV10 relaxation of a slab in our DFT code, 5 runs (60 to 156 atoms): 27 to 384 s each on 16 vCPUs (AMD EPYC, Intel Xeon).", "r²SCAN+rVV10 single point of a slab in our DFT code, 5 runs (60 to 156 atoms): 49 to 397 s each on 16 vCPUs (AMD EPYC, Intel Xeon).", "structure search with the learned potential PET-MAD and D3 (156 atoms): 377 s on 16 vCPUs (AMD EPYC).", "r²SCAN+rVV10 single point of a slab in our DFT code, 2 runs (156 atoms): 174 to 229 s each on 16 vCPUs (Intel Xeon).", "r²SCAN+rVV10 single point of a slab in our DFT code, 3 runs (60 to 96 atoms): 109 to 159 s each on 8 vCPUs (Intel Xeon).", "potentials and band edges of a bulk crystal in our DFT code, in r²SCAN+rVV10, 2 runs (4 to 8 atoms): 4 to 7 s each on 16 vCPUs (AMD EPYC, Intel Xeon).", "r²SCAN+rVV10 relaxation of a slab in our DFT code, 2 runs (96 to 156 atoms): 61 to 271 s each on 16 vCPUs (Intel Xeon).", "HSE06 band edges of CdZnTe₂, at listed points and over the zone, in our DFT code (4 atoms): 14 s on 16 vCPUs (Intel Xeon).", "HSE06 band edges of CuInS₂, at listed points and over the zone, in our DFT code (8 atoms): 14 s on 16 vCPUs (Intel Xeon)."]}